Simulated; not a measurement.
{"formula": "La5Rh3Al2", "space_group": "I2_13", "property": "magnetic ground state among collinear orders", "method": {"name": "r²SCAN", "program": "dft", "known_error": "On metals with no moment on V to Ni or in an f shell in our tests, it told rightly whether a magnet has a net moment or is an antiferromagnet in 4 of 7, gave moments to 7 of 18 that have no magnetic order, and made weak magnets' moments several times too large. Its competing phases and elements may have used any of our builds. Put on one zero, their energies agreed within 0.13 meV per atom in nine of ten, but about one magnetic run in fifty ended in another state."}, "notes": ["The moments are spins alone, and a site's is that within a sphere whose radius is about 0.4 of its atom's shortest bond.", "A label such as La1 counts that element's sites, in the structure's order.", "The polarisation is averaged over about 0.1 eV."], "caution": "Some of these results are doubtful; see the notes after them.", "values": {"magnetic_order": "ferromagnetic", "kind_of_order_is_decided_in_this_method": true, "net_moment_μB_per_formula_unit": 1.31, "magnetisation_T": 0.061, "site_moments_μB": {"La1": 0.04, "La2": 0.08, "Rh": 0.04}, "spin_polarisation_at_fermi_level_percent": 14, "list_of_orders": [{"order": "parallel spins", "energy_meV_per_magnetic_atom": 0}, {"order": "no moments", "energy_meV_per_magnetic_atom": 5.1}]}, "structure": {"cell": {"a": 10.03}, "sites": [["La", "8a", 0.1055, 0.1055, 0.1055], ["La", "12b", 0.4458, 0, 0.25], ["Rh", "12b", 0.8655, 0, 0.25], ["Al", "8a", 0.2947, 0.2947, 0.2947]], "relaxed_in": "r²SCAN", "starting_structure": "a guess, made by putting other elements into another crystal's structure, and relaxing or resizing it with learned potentials"}, "ground_state": {"method": "r²SCAN", "program": "dft", "energy_above_hull_meV_per_atom": 0}, "notes_on_the_results": {"notes": ["By their coarse meshes of k-points, the list's energies can be several meV off.", "DFT often gives a metal weak moments that the real one lacks, so this one's may not be real.", "This is the lowest state found from eight collinear starts. The list's distances and energies, per La or Rh atom, are from rougher runs with fewer k-points, on the structure relaxed from parallel spins. With the two compared states relaxed and with the full k-points, the best other state lies 4.8 meV per La or Rh atom higher."]}}